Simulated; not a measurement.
{"title": "Ordered monolayers of R–COOH (R = octyl) on bare β-Mo₂N(001)", "method": "Plane-wave PAW DFT in VASP 6.6.1, at 0 K with no vibrations. rev-vdW-DF2 relaxed the structures, and r²SCAN+rVV10, optB88-vdW and BEEF-vdW are single points on those. The three vdW-DFs use VASP's recommended PAW datasets at 500 eV, and r²SCAN+rVV10 harder ones at 600 eV. The single points have real-space projectors, a dipole correction and on a metal a finer mesh of k-points than the relaxations. Smearing is Gaussian, of 0.15 eV on a metal and otherwise 0.03, and energies are extrapolated to none. At each density, rigid molecules with extended chains were packed from random starts, the learned potential PET-MAD-S with D3 relaxed and varied the best of those, and DFT relaxed the lowest few. The free molecule is the lowest of up to four conformers, with its chain extended. A second search on the potential began from the lowest arrangements of the heads and their protons that it had found with ethyl tails. Where a layer seemed to lie too high it had a further start, which was built from a like layer with another tail or on a like face, or came from a longer search on the potential.", "known_errors": "This kind of calculation missed our marks against measured monolayers, each of which was compared at its measured density, or else at the one with the lowest energy per molecule. For 33 layers the change of work function was off by 0.5 to 0.6 eV (69 to 87%, by the functional), mostly too negative, which is about as poor as guessing one value. Only 8 of those were measured from a clean face, and there rev-vdW-DF2 was off by 0.4 eV (56%). The tilts of 22 were off by 23° (109%), mostly too large. The thicknesses of 13 were off by 18%, and the densities of 18 by 19%, both mostly too small. The energies are unchecked. A second, harder search of 55 random layers found a packing over 0.1 eV lower for 3 of them, by up to 0.3 eV (16%). It moved their changes of work function, which depend strongly on the packing, by about 0.14 eV (12%) on average, and by up to 1.6 eV. Finer k-points moved 16 layers' energies by at most 0.02 eV (0.3% on average). The layer is a perfect crystal with at most three molecules in its cell, on a flat face. So small a cell can space the heads unevenly, which overstates a layer's crowding. A real layer has disordered chains, domains and pinholes, and may rebuild the face, as thiolates do on Cu, Ag and Au by binding adatoms. The search started from the stated form of the head, with acidic protons free to move, so another form may be lower. No barrier to forming the layer, or to its falling apart, was calculated. The energies leave out the entropy that a gas loses on binding, and any solvent, so they don't by themselves say which density forms. ", "face": {"name": "bare β-Mo₂N(001)", "made": "The slab was cut from the bulk crystal, with 4 atomic layers. The lowest 2 are held at the bulk's places. The best arrangements from annealing with the learned potential PET-MAD-S were at most 0.01 eV lower in DFT. It keeps the lattice constants of r²SCAN+rVV10, and was relaxed again in each layer's own cell.", "caveat": "In r²SCAN+rVV10 this slab is slightly lower with weak magnetic moments, which may be an artefact of the functional. The values here are with no spin.", "known_error": "The values are for the face as it was prepared, unless a doubt says otherwise. "}, "molecule": {"formula": "C₉H₁₈O₂", "smiles": "OC(=O)CCCCCCCC", "R": "octyl"}, "equation": "R–COOH → RCOO* + ½ H₂", "notation": "* marks what is on the face, and a negative energy is downhill from the clean face and the gas. A tilt is from the face's normal, and the thickness runs from the clean face's highest atom to each molecule's highest, both other than H, and is averaged over the cell's molecules. The change of work function is that of the vacuum level over the face, against that under the slab.", "layers": [{"molecules_per_nm²": 5.54, "area_per_molecule_Å²": 18.0, "molecules_in_the_cell": 1, "k_points": "10×10", "energy_of_the_equation_per_molecule_eV": {"optB88-vdW": -3.41}, "energy_per_area_in_rev-vdW-DF2_eV_per_nm²": -16.7, "work_function_of_the_clean_slab_eV": {"rev-vdW-DF2": 4.14, "r²SCAN+rVV10": 3.81, "optB88-vdW": 4.15, "BEEF-vdW": 4.06}, "tilt_of_each_tail_degrees": [23], "thickness_Å": 11.8, "gauche_bonds_within_the_cell's_tails": 0, "each_molecule's_bonds_to_the_face_Å": ["O–Mo 2.10, O–Mo 2.11"], "packings_relaxed_with_the_potential": 196, "DFT's_other_packings_above_it_eV_per_molecule": [0.01, 0.03]}, {"molecules_per_nm²": 3.69, "area_per_molecule_Å²": 27.1, "molecules_in_the_cell": 2, "k_points": "5×7", "energy_of_the_equation_per_molecule_eV": {"rev-vdW-DF2": -2.93, "optB88-vdW": -3.26, "BEEF-vdW": -2.6}, "energy_per_area_in_rev-vdW-DF2_eV_per_nm²": -10.8, "work_function_of_the_clean_slab_eV": {"rev-vdW-DF2": 4.13, "r²SCAN+rVV10": 3.8, "optB88-vdW": 4.15, "BEEF-vdW": 4.06}, "tilt_of_each_tail_degrees": [47, 45], "thickness_Å": 9.7, "gauche_bonds_within_the_cell's_tails": 0, "each_molecule's_bonds_to_the_face_Å": ["O–Mo 2.11, O–Mo 2.12", "O–Mo 2.10, O–Mo 2.11"], "packings_relaxed_with_the_potential": 236, "DFT's_other_packings_above_it_eV_per_molecule": [0.03, 0.03, 0.13]}], "between_the_densities": {"molecules_per_nm²_with_the_lowest_energy_per_molecule": {"rev-vdW-DF2": 5.54, "r²SCAN+rVV10": 5.54, "optB88-vdW": 5.54, "BEEF-vdW": 3.69}, "one_density_is_within_0.05_eV_of_the_lowest_in_every_method": false, "note": "An added molecule's energy is a small difference between two layers, which magnifies their errors several times."}, "structure_of_one_layer": {"molecules_per_nm²": 5.54, "cell_Å": [[3.004, -3.004, 0.0], [3.004, 3.004, 0.0], [0.0, 0.0, 36.0]], "atoms_Å": ["Mo 3.00 0.00 1.00 held", "N 1.50 -1.50 1.11 held", "Mo 0.00 0.00 1.22 held", "Mo 1.50 1.50 2.97 held", "N 3.00 0.00 3.09 held", "Mo 1.50 -1.50 3.20 held", "Mo 3.01 -2.99 5.14", "N 1.51 1.50 5.04", "Mo 3.00 0.01 5.32", "Mo 1.48 -1.56 7.01", "N 0.08 0.02 7.23", "Mo 1.48 1.60 7.12", "O 4.44 1.20 9.10", "C 4.63 0.10 9.72", "O 4.45 -1.07 9.20", "C 5.23 0.22 11.09", "C 5.03 -0.91 12.10", "C 5.86 -0.66 13.36", "C 5.68 -1.69 14.46", "C 6.54 -1.40 15.70", "C 6.36 -2.39 16.84", "C 7.22 -2.07 18.06", "C 7.05 -3.04 19.22", "H 6.31 0.32 10.86", "H 4.92 1.19 11.51", "H 3.96 -0.99 12.37", "H 5.31 -1.87 11.63", "H 5.60 0.34 13.76", "H 6.93 -0.60 13.08", "H 5.93 -2.70 14.07", "H 4.62 -1.74 14.76", "H 7.60 -1.37 15.40", "H 6.30 -0.38 16.06", "H 5.29 -2.41 17.14", "H 6.59 -3.41 16.48", "H 8.28 -2.05 17.75", "H 6.99 -1.04 18.40", "H 7.29 -4.08 18.92", "H 6.01 -3.04 19.60", "H 7.70 -2.78 20.07"]}, "run_times": ["rev-vdW-DF2 relaxation of a molecule in VASP, with the learned potential PET-MAD-S choosing the steps, 2 runs (29 atoms): 282 to 550 s each on 32 vCPUs (AMD EPYC, Intel Xeon).", "single points of a molecule in VASP, in rev-vdW-DF2, optB88-vdW, BEEF-vdW (29 atoms): 417 s on 32 vCPUs (AMD EPYC).", "single points of a molecule in VASP, in r²SCAN+rVV10 (29 atoms): 352 s on 32 vCPUs (AMD EPYC).", "rev-vdW-DF2 relaxation of a molecule in VASP, with the learned potential PET-MAD-S choosing the steps (2 atoms): 160 s on 8 vCPUs (AMD EPYC).", "single points of a molecule in VASP, in rev-vdW-DF2, optB88-vdW, BEEF-vdW (2 atoms): 206 s on 8 vCPUs (AMD EPYC).", "single points of a molecule in VASP, in r²SCAN+rVV10 (2 atoms): 183 s on 8 vCPUs (AMD EPYC).", "search over packings with the learned potential PET-MAD-S and D3, 6 runs (22 to 40 atoms): 130 to 295 s each on 16 vCPUs (AMD EPYC).", "rev-vdW-DF2 relaxation in VASP, with the learned potential PET-MAD-S choosing the steps, 7 runs (12 to 40 atoms): 596 to 4,108 s each on 16 vCPUs (AMD EPYC, Intel Xeon).", "single points in VASP, in rev-vdW-DF2, optB88-vdW, BEEF-vdW, 3 runs (12 to 40 atoms): 714 to 4,224 s each on 16 vCPUs (AMD EPYC).", "single points in VASP, in r²SCAN+rVV10, 4 runs (12 to 92 atoms): 1,793 to 7,042 s each on 32 vCPUs (AMD EPYC).", "single points in VASP, in rev-vdW-DF2, with spin (40 atoms): 769 s on 16 vCPUs (AMD EPYC).", "search over packings with the learned potential PET-MAD-S and D3, 6 runs (56 to 92 atoms): 608 to 1,561 s each on 32 vCPUs (AMD EPYC, Intel Xeon).", "rev-vdW-DF2 relaxation in VASP, with the learned potential PET-MAD-S choosing the steps, 5 runs (92 atoms): 1,464 to 11,032 s each on 32 vCPUs (AMD EPYC, Intel Xeon).", "single points in VASP, in rev-vdW-DF2, optB88-vdW, BEEF-vdW (92 atoms): 2,341 s on 32 vCPUs (Intel Xeon).", "single points in VASP, in rev-vdW-DF2, with spin (92 atoms): 1,168 s on 32 vCPUs (Intel Xeon)."]}